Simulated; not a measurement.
{"series": "Adsorption of compounds of W on Si(111), with one CH₃ on each top Si atom", "what_changes": "the ligands", "about": "These values are gathered from the members' own records, and the series may have further members that aren't given here. A pair of members is compared in the methods that have both. The methods disagree on it if two put it in opposite orders, each by more than any stated margin, and it's otherwise too close to tell if one is within that margin. Signs are counted likewise. A percentage is null where the mean size is within the margin. Agreement between methods doesn't show that they're right.", "quantities": [{"quantity": "adsorption energy, in eV", "methods_and_checks": ["Plane-wave PAW DFT, with one adsorbate in a periodic slab's cell. A learned potential proposed the poses, r²SCAN+rVV10 relaxed the best, and the other functionals took its lowest structure, which they relaxed again on metals and left as it was elsewhere, so another form may be lower in them. Each value is for the lowest structure found in which the adsorbate stays whole, counted from the clean slab and the free adsorbate, and is negative for binding. A member that reacted in every start, or in effect in its lowest structure, is missing. Reactions weren't searched for and no barrier was calculated, so a member with no remark on a lower product may be only metastable too. Members can also differ in their cell, as each one's coverage shows, and unlike surfaces in their slab's thickness and in how fully they're ended."], "members": [{"member": "WCl5", "note": "0.9 per nm²; no bond to the surface; its class is unchecked against measurements; its own record has a doubt", "r²SCAN+rVV10": -0.59, "rev-vdW-DF2": -0.54, "RPBE-D3": -0.6, "HSE06-D3": -0.55}, {"member": "W(CO)6", "note": "0.9 per nm²; no bond to the surface; its class is unchecked against measurements", "r²SCAN+rVV10": -0.34, "rev-vdW-DF2": -0.28, "RPBE-D3": -0.33, "HSE06-D3": -0.38, "ωB97M-V": -0.37}, {"member": "W(NtBu)2(NMe2)2", "note": "0.7 per nm²; no bond to the surface; its class is unchecked against measurements", "r²SCAN+rVV10": -0.64, "rev-vdW-DF2": -0.58, "RPBE-D3": -0.63, "HSE06-D3": -0.69, "ωB97M-V": -0.73}], "agreement": {"margin": 0.05, "all methods": {"on_each_member's_sign": {"agree": 3, "disagree": 0}, "on_each_pair's_order": {"agree": 2, "disagree": 0, "too_close_to_tell": 1}}, "rev-vdW-DF2 against r²SCAN+rVV10": {"on_each_member's_sign": {"agree": 3, "disagree": 0}, "on_each_pair's_order": {"agree": 2, "disagree": 0, "too_close_to_tell": 1}, "mean_difference": 0.0567, "mean_absolute_difference_as_percent_of_the_mean_size": 10.8, "mean_absolute_difference_in_changes_between_members_as_percent_of_their_mean_size": 3.3}, "RPBE-D3 against r²SCAN+rVV10": {"on_each_member's_sign": {"agree": 3, "disagree": 0}, "on_each_pair's_order": {"agree": 2, "disagree": 0, "too_close_to_tell": 1}, "mean_difference": 0.00333, "mean_absolute_difference_as_percent_of_the_mean_size": 1.9, "mean_absolute_difference_in_changes_between_members_as_percent_of_their_mean_size": 6.7}, "HSE06-D3 against r²SCAN+rVV10": {"on_each_member's_sign": {"agree": 3, "disagree": 0}, "on_each_pair's_order": {"agree": 2, "disagree": 0, "too_close_to_tell": 1}, "mean_difference": -0.0167, "mean_absolute_difference_as_percent_of_the_mean_size": 8.3, "mean_absolute_difference_in_changes_between_members_as_percent_of_their_mean_size": 30.0}, "ωB97M-V against r²SCAN+rVV10": {"on_each_member's_sign": {"agree": 2, "disagree": 0}, "on_each_pair's_order": {"agree": 1, "disagree": 0}, "mean_difference": -0.06, "mean_absolute_difference_as_percent_of_the_mean_size": 12.2, "mean_absolute_difference_in_changes_between_members_as_percent_of_their_mean_size": 20.0}}}]}